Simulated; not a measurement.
{"formula": "LiInSi2O6", "space_group": "C2/c", "property": "band gap", "method": {"name": "HSE06, without phonons or spin–orbit coupling, but for the values that name the coupling", "program": "dft", "known_error": "In our tests on crystals other than halides to which it gave 4 to 6 eV, HSE06 missed 14 measured band gaps by 0.4 eV on average, nearly always too narrow, and 28 edges of absorption by as much, either way."}, "notes": ["HSE06's band edges were sought on its k-mesh, at points where the ground state's bands lie at or near their edges, and where its own levels pointed to a narrower gap. So a place that symmetry doesn't fix is usually taken from those bands, and is only rough.", "Coordinates of k are in the reciprocal axes of the conventional cell."], "caution": "The crystal's structure or ground state is in some doubt; see the notes after the results.", "values": {"band_gap_eV": 5.69, "gap_type": "indirect", "valence_top_at": "near k = (0, 0.55, 0)", "conduction_bottom_at": "Γ", "least_direct_gap_eV": 5.84, "least_direct_gap_at": "Γ", "band_gap_with_spin_orbit_eV": 5.69}, "structure": {"cell": {"a": 9.812, "b": 9.104, "c": 5.393, "beta": 110.59}, "sites": [["Li", "4e", 0, 0.258, 0.25], ["In", "4e", 0, 0.6082, 0.25], ["Si", "8f", 0.1978, 0.0849, 0.7192], ["O", "8f", 0.1229, 0.417, 0.1641], ["O", "8f", 0.1267, 0.2431, 0.6305], ["O", "8f", 0.1465, 0.0194, 0.9552]], "relaxed_in": "r²SCAN", "starting_structure": "a guess, made by putting other elements into a known structure and scaling its cell"}, "ground_state": {"method": "r²SCAN", "program": "dft", "energy_above_hull_meV_per_atom": 0, "band_gap_eV": 4.58, "magnetic_order": "none"}, "notes_on_the_results": {"notes": ["Spin–orbit coupling doesn't change the gap in r²SCAN on this structure, and so is taken not to change HSE06's.", "The remaining notes are on the crystal's structure and ground state.", "The crystal's relaxation moved far from the starting structure."]}, "run_times": {"this_property": ["HSE06 single point with band energies (20 atoms, 24 k-points, bands at 4 k-points): 16 s on 16 vCPUs (Intel Xeon).", "r²SCAN+SOC single point with band energies (20 atoms, 45 k-points, with a search for the band edges over many further k-points): 18 s on 16 vCPUs (Intel Xeon).", "Together these used 9.1 vCPU-minutes.", "Of these, the runs added for a study of the band edges with spin–orbit coupling (methods run: r²SCAN+SOC) used 4.8 vCPU-minutes.", "A calculation may also rest on runs that weren't added for it."]}}